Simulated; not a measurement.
{"formula": "Ba2Ag8Se7", "space_group": "Pmn2_1", "property": "Bader charges", "method": {"name": "r²SCAN, with Bader's analysis of the density", "program": "our DFT code", "known_error": "In our tests on over 100 crystals, our DFT code's and VASP's mean charges of an element differed by 0.01 e in the median, and by about 0.3 e at most, in perchlorates, where our DFT code's match a calculation with all the electrons."}, "notes": ["Sites are numbered by element in the order of the structure's list, and are given only where an element's atoms differ by 0.05 e or more.", "A Bader charge is not an oxidation state: in a salt it's usually smaller, and in an alloy it also counts how the atoms share the space.", "Our own script averages the atoms' charges, and gives any maximum of the density on a bond between two like atoms of a non-metal or metalloid to those atoms.", "The remaining notes are on the crystal's structure and ground state.", "r²SCAN puts Cu's and Ag's filled d levels too high, so such a compound's gap is typically 0.6 to 1.1 eV too narrow, and can close."], "structure": {"cell": {"a": 16.35, "b": 11.359, "c": 4.524}, "sites": [["Ag", "2a", 0, 0.0765, 0], ["Ag", "2a", 0, 0.6879, 0.1223], ["Ag", "4b", 0.1045, 0.9805, 0.4897], ["Ag", "4b", 0.1462, 0.7149, 0.4759], ["Ag", "4b", 0.2118, 0.8689, 0.9825], ["Ba", "4b", 0.1357, 0.3787, 0.9885], ["Se", "2a", 0, 0.286, 0.4804], ["Se", "2a", 0, 0.5028, 0.5044], ["Se", "2a", 0, 0.8074, 0.6361], ["Se", "4b", 0.1569, 0.0811, 0.0024], ["Se", "4b", 0.2193, 0.644, 0.9869]], "relaxed_in": "r²SCAN", "starting_structure": "a guess, made by putting other elements into another crystal's structure, and relaxing or resizing it with learned potentials"}, "values": {"mean_charges_e": {"Ag": 0.28, "Ba": 1.46, "Se": -0.74}, "charges_of_unlike_sites_e": {"Ag1": 0.25, "Ag2": 0.31, "Ag3": 0.28, "Ag4": 0.27, "Ag5": 0.3, "Se1": -0.74, "Se2": -0.67, "Se3": -0.56, "Se4": -0.67, "Se5": -0.93}, "mean_basin_volumes_Å3": {"Ag": 20.5, "Ba": 27.0, "Se": 28.9}}, "ground_state": {"method": "r²SCAN", "program": "our DFT code", "energy_above_hull_meV_per_atom": 0, "magnetic_order": "none"}, "run_times": {"this_property": ["Our DFT code, r²SCAN single point with Bader charges (34 atoms, 48 k-points): 2.4 min on 16 vCPUs (Intel Xeon)."]}}